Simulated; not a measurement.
{"formula": "Ra4TeI5", "space_group": "Immm", "property": "orbital make-up of the electronic states", "method": {"name": "r²SCAN+rVV10, with Löwdin's projections of the states", "program": "our DFT code", "known_error": "In our tests on 61 crystals, our DFT code and VASP agreed within 0.05 eV on a centre and 1 point on a share nine times in ten, but another choice of orbitals often changes a share by 10 to 60% of itself, and typically moves a centre by 0.1 eV, or by 0.3 for an early metal's d and 0.7 for a metal's p."}, "notes": ["Our DFT code projects the states on free atoms' orbitals, made orthogonal by Löwdin's method, and our own script averages over energy, so counts and shares are approximate.", "A shell's centre is the mean energy of the middle 80% of its filled states, over all its element's atoms, and its marks are the means around their 10% and 90% points. Its count includes its share of the bonds, so a formally empty shell has one too.", "Energies are from the Fermi level, and states are counted down to −17 eV. A shell may have gaps between its marks, so its centre is a mean and needn't be a level. Weight in a distant band can pull a mark far out, and the centre too.", "Densities of states are of both spins, and are converged to about 5%, except beside narrow peaks and in dips. Those at the Fermi level are averaged over about 0.1 eV, so beside a steep edge they take in its tail.", "The rest of the states lies in shells that aren't named, such as most elements' outer s, or in no orbital, as between the atoms. Most metals' empty p shells aren't projected on, so their neighbours' counts and shares take in part of that weight.", "The empty d shell of Ra is projected on for the shares, and not for the counts.", "The d shell of Ra is wide enough to take in part of the neighbours' states, so its weight at the Fermi level can be too high.", "These states are calculated without spin–orbit coupling, which would split I 5p and Te 5p.", "The remaining notes are on the crystal's structure and ground state.", "Nearly all the compounds of Ra from which the hull is built are copies of like elements' compounds, so a missing competing phase is likelier than usual."], "values": {"filled_shells": {"Te 5s": {"electrons_per_atom": 1.9, "centre_eV": -12.11, "lower_mark_eV": -14.2, "upper_mark_eV": -11.8}, "Te 5p": {"electrons_per_atom": 5.4, "centre_eV": -3.75, "lower_mark_eV": -4.4, "upper_mark_eV": -3.5}, "I 5p": {"electrons_per_atom": 5.7, "centre_eV": -5.08, "lower_mark_eV": -5.8, "upper_mark_eV": -4.4}}, "states_at_the_fermi_level_per_eV_per_atom": 0.34, "mean_states_per_eV_per_atom_in_ranges_from_the_fermi_level": {"−1.5 to 0 eV": 0.067, "−0.3 to 0 eV": 0.28, "0 to 0.3 eV": 0.34, "0 to 1.5 eV": 0.77}, "shares_at_the_fermi_level_percent": {"Ra 6d": 85, "I 5p": 4, "Te 5p": 1, "the rest": 10}, "states_at_the_fermi_level_per_eV_per_atom_of_its_element": {"Ra 6d": 0.73, "Te 5s": 0.008, "Te 5p": 0.027, "I 5p": 0.028}}, "structure": {"cell": {"a": 5.335, "b": 9.283, "c": 20.328}, "sites": [["Ra", "4g", 0, 0.2543, 0], ["Ra", "4i", 0, 0, 0.3194], ["Te", "2c", 0.5, 0.5, 0], ["I", "2b", 0, 0.5, 0.5], ["I", "8l", 0, 0.2369, 0.1724]], "relaxed_in": "r²SCAN+rVV10", "starting_structure": "a guess, made by putting other elements into another crystal's structure, with its cell estimated from like compounds, by learned potentials and a fit to DFT's volumes"}, "ground_state": {"method": "r²SCAN+rVV10", "program": "our DFT code", "energy_above_hull_meV_per_atom": 87, "magnetic_order": "none"}, "notes_on_the_results": {"notes": ["Within 1.5 eV of the Fermi level the density of states, per eV and atom and averaged over about 0.1 eV, is highest (1.19) at the upper end of that range. Unaveraged, it is under 0.002, as in a gap or a very light band, from about −3.37 to −0.57 eV.", "The remaining notes are on the crystal's structure and ground state.", "The crystal's relaxation began in space group C2/m with 10 atoms in the primitive cell, and ended within 0.03 Å of the higher symmetry of space group Immm."]}, "run_times": {"this_property": ["Our DFT code, r²SCAN+rVV10 single point with density of states, 2 runs (10 atoms, 245 k-points, 1,352-point k-mesh for the density of states): 2.5 to 4.0 min each on 16 vCPUs (Intel Xeon).", "Of these, the runs added for the analysis of the shells (methods run: r²SCAN+rVV10) used 40 vCPU-minutes.", "Of these, the runs added for the analysis of the Fermi level (methods run: r²SCAN+rVV10) used 65 vCPU-minutes.", "A calculation may also rest on runs that weren't added for it."]}}